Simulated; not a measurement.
{"formula": "Sc8Se", "space_group": "P-62m", "property": "orbital make-up of the electronic states", "method": {"name": "r²SCAN, with Löwdin's projections of the states", "program": "our DFT code", "known_error": "In our tests on 61 crystals, our DFT code and VASP agreed within 0.05 eV on a centre and 1 point on a share nine times in ten, but another choice of orbitals often changes a share by 10 to 60% of itself, and typically moves a centre by 0.1 eV, or by 0.3 for an early metal's d and 0.7 for a metal's p."}, "notes": ["Our DFT code projects the states on free atoms' orbitals, made orthogonal by Löwdin's method, and our own script averages over energy, so counts and shares are approximate.", "A shell's centre is the mean energy of the middle 80% of its filled states, over all its element's atoms, and its marks are the means around their 10% and 90% points. Its count includes its share of the bonds, so a formally empty shell has one too.", "Energies are from the Fermi level, and states are counted down to −17 eV. A shell may have gaps between its marks, so its centre is a mean and needn't be a level. Weight in a distant band can pull a mark far out, and the centre too.", "Densities of states are of both spins, and are converged to about 5%, except beside narrow peaks and in dips. Those at the Fermi level are averaged over about 0.1 eV, so beside a steep edge they take in its tail.", "The rest of the states lies in shells that aren't named, such as most elements' outer s, or in no orbital, as between the atoms. Most metals' empty p shells aren't projected on, so their neighbours' counts and shares take in part of that weight.", "The d shell of Sc is wide enough to take in part of the neighbours' states, so its weight in the filled states and at the Fermi level can be too high.", "These states are calculated without spin–orbit coupling, which would split Se 4p."], "values": {"filled_shells": {"Sc 3d": {"electrons_per_atom": 1.9, "centre_eV": -0.95, "lower_mark_eV": -2.8, "upper_mark_eV": -0.2}, "Se 4p": {"electrons_per_atom": 4.8, "centre_eV": -5.02, "lower_mark_eV": -6.0, "upper_mark_eV": -2.9}}, "states_at_the_fermi_level_per_eV_per_atom": 1.09, "mean_states_per_eV_per_atom_in_ranges_from_the_fermi_level": {"−1.5 to 0 eV": 1.11, "−0.3 to 0 eV": 0.83, "0 to 0.3 eV": 1.24, "0 to 1.5 eV": 1.35}, "shares_at_the_fermi_level_percent": {"Sc 3d": 89, "Se 4p": 1, "the rest": 10}, "states_at_the_fermi_level_per_eV_per_atom_of_its_element": {"Sc 3d": 1.09, "Se 4p": 0.057}}, "structure": {"cell": {"a": 8.313, "c": 3.511}, "sites": [["Sc", "2c", "1/3", "2/3", 0], ["Sc", "3f", 0.2629, 0, 0], ["Sc", "3g", 0.6053, 0, 0.5], ["Se", "1b", 0, 0, 0.5]], "relaxed_in": "r²SCAN", "starting_structure": "a guess, made by putting other elements into another crystal's structure, and relaxing or resizing it with learned potentials"}, "ground_state": {"method": "r²SCAN", "program": "our DFT code", "energy_above_hull_meV_per_atom": 12, "magnetic_order": "none"}, "notes_on_the_results": {"notes": ["Within 1.5 eV of the Fermi level the density of states, per eV and atom and averaged over about 0.1 eV, is highest (2.19) at +1.40 eV. Within 1.5 eV of the Fermi level it is lowest (0.70) at the lower end of that range."]}, "run_times": {"this_property": ["Our DFT code, r²SCAN single point with density of states (9 atoms, 250 k-points, 1,539-point k-mesh for the density of states): 23 s on 16 vCPUs (AMD EPYC)."]}}